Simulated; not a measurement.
{"formula": "Ba5In2P6", "space_group": "Pbam", "property": "orbital make-up of the electronic states", "method": {"name": "r²SCAN+rVV10, with Löwdin's projections of the states", "program": "our DFT code", "known_error": "In our tests on 61 crystals, our DFT code and VASP agreed within 0.05 eV on a centre and 1 point on a share nine times in ten, but another choice of orbitals often changes a share by 10 to 60% of itself, and typically moves a centre by 0.1 eV, or by 0.3 for an early metal's d and 0.7 for a metal's p."}, "notes": ["Our DFT code projects the states on free atoms' orbitals, made orthogonal by Löwdin's method, and our own script averages over energy, so counts and shares are approximate.", "A shell's centre is the mean energy of the middle 80% of its filled states, over all its element's atoms, and its marks are the means around their 10% and 90% points. Its count includes its share of the bonds, so a formally empty shell has one too.", "Energies are from the valence-band top, and states are counted down to −17 eV. A shell may have gaps between its marks, so its centre is a mean and needn't be a level. Weight in a distant band can pull a mark far out, and the centre too.", "The shares of the highest filled and the lowest empty state are means over any states that are degenerate with them. Those within 0.3 eV can differ, since a flatter band nearby can outweigh that state.", "The rest of the states lies in shells that aren't named, such as most elements' outer s, or in no orbital, as between the atoms. Most metals' empty p shells aren't projected on, so their neighbours' counts and shares take in part of that weight.", "The empty d shell of Ba is projected on for the shares, and not for the counts.", "The d shell of Ba is wide enough to take in part of the neighbours' states, so its weight in the filled states can be too high.", "These states are calculated without spin–orbit coupling, which would split Ba 5p and In 5p."], "caution": "The crystal's structure or ground state is in some doubt; see the notes after the results.", "structure": {"cell": {"a": 12.493, "b": 14.143, "c": 4.399}, "sites": [["Ba", "2a", 0, 0, 0], ["Ba", "4g", 0.0818, 0.2588, 0], ["Ba", "4g", 0.1766, 0.5121, 0], ["In", "4h", 0.1773, 0.7132, 0.5], ["P", "4g", 0.1622, 0.8121, 0], ["P", "4h", 0.0088, 0.4208, 0.5], ["P", "4h", 0.158, 0.1041, 0.5]], "relaxed_in": "r²SCAN+rVV10", "starting_structure": "a guess, made by putting other elements into another crystal's structure, and relaxing or resizing it with learned potentials"}, "values": {"filled_shells": {"Ba 5p": {"electrons_per_atom": 6.0, "centre_eV": -13.31, "lower_mark_eV": -13.8, "upper_mark_eV": -12.3}, "In 5s": {"electrons_per_atom": 1.1, "centre_eV": -6.27, "lower_mark_eV": -10.3, "upper_mark_eV": -4.2}, "In 5p": {"electrons_per_atom": 1.9, "centre_eV": null, "lower_mark_eV": null, "upper_mark_eV": -1.6}, "P 3p": {"electrons_per_atom": 4.4, "centre_eV": -1.98, "lower_mark_eV": -4.9, "upper_mark_eV": -0.8}}, "shares_within_0.3_eV_of_the_valence_band_top_percent": {"P 3p": 78, "Ba 5d": 18, "the rest": 4}, "shares_within_0.3_eV_of_the_conduction_band_bottom_percent": {"Ba 5d": 40, "P 3p": 24, "In 5s": 13, "In 5p": 7, "the rest": 16}, "shares_of_the_highest_filled_state_percent": {"P 3p": 84, "Ba 5d": 12, "the rest": 3}, "shares_of_the_lowest_empty_state_percent": {"Ba 5d": 45, "P 3p": 18, "In 5s": 12, "In 5p": 7, "the rest": 18}}, "ground_state": {"method": "r²SCAN+rVV10", "program": "our DFT code", "energy_above_hull_meV_per_atom": 17, "magnetic_order": "none"}, "notes_on_the_results": {"notes": ["Part of In 5p lies far down, among the s bands, which pull its lower mark down to −11.1 eV, and can pull its centre too, which comes out at −4.42 eV, so neither is given as a value.", "The highest energy at which Ba 5p holds most of the states is −12.81 eV, and the next band begins 1.40 eV above that.", "The remaining notes are on the crystal's structure and ground state.", "In r²SCAN+rVV10, a gap as narrow as this crystal's is often half the real one, or less."]}, "run_times": {"this_property": ["Our DFT code, r²SCAN+rVV10 single point with density of states, 2 runs (26 atoms, 63 k-points, 260-point k-mesh for the density of states): 93 to 94 s each on 16 vCPUs (AMD EPYC).", "Of these, the runs added for the analysis of the shells (methods run: r²SCAN+rVV10) used 25 vCPU-minutes.", "Of these, the runs added for the analysis of the band edges (methods run: r²SCAN+rVV10) used 25 vCPU-minutes.", "A calculation may also rest on runs that weren't added for it."]}}